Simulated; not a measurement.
{"film": "amorphous In–Ga–Zn oxide (In:Ga:Zn = 1:1:2)", "defect": "one H in an oxygen vacancy", "series": "Single H atoms in oxygen vacancies in amorphous In–Ga–Zn oxide (In:Ga:Zn = 1:1:2), from site to site", "method": "Plane-wave PAW DFT in our DFT code, at the one k-point (¼, ¼, ¼) and at the film's own fixed lattice. r²SCAN found the structures, with the middle of a smooth cutoff at 330 eV in the searches and then at 540 eV. HSE06, DD-PBE0 and HISS are single points at those structures, at 510 eV. DD-PBE0 has 1/ε∞ = 0.28 of exact exchange, by the film's calculated ε∞, and HISS is a double range-separated hybrid. An even number of electrons was relaxed without spin, and then tested for a lower magnetic state in r²SCAN, but in the hybrids only at saddles with a narrow gap. \"HSE06, relaxed\" is no single point, but has each structure converged again in HSE06. At each charge DFT relaxed starting structures about the site, and for a full shell that stayed there a learned potential proposed more. The lowest form at the site was taken, which needn't be the lowest in the cell. Where hops were searched, it then settled, step by step, into any lower minimum that it reaches with its electrons kept, either over less than 0.2 eV or, if that minimum is no hop away, by a way no higher than its lowest hop. Values are for the settled form unless they say otherwise. Only forms with the H on metal were searched, and a hydroxyl beside trapped electrons may lie lower. Further electrons count as the defect's if a metal within 4.2 Å of the H has a good share of them, so their trap may be a new bond beside it. Some starts at −1 moved metals or an O by 1 to 3 Å to make room for one, and how fast such a form arises is unknown. The learned potential followed up only the first round of those starts, and only where that gave a new or lower form. A hop moves an O or H by over 1.5 Å to another site, or changes what an H is bonded to. It keeps any trapped electrons at every minimum and saddle on its way, and in r²SCAN has a barrier back of at least 0.15 eV. Its barrier is r²SCAN's highest saddle over the start, with no zero-point energy or correction for images. Where it has several, those within 0.1 eV of that one were tested too, and some lower ones, as where its prefactor is large. Its rate adds the waiting time over any of them that lengthens the wait by a quarter or more in some method. An untested one may still be the slowest. A rate is along that one way, and counts no time in any minimum but the start. A hop's end may fall further. A single hop may be undone, so these aren't the activation energies of diffusion. Climbing-image nudged elastic bands (NEBs) ran towards the likeliest neighbouring minima. A saddle was sought at each hump, and any that converged was relaxed down both sides, until saddles, or NEBs with no hump, joined the two ends, or a few rounds had run. The lowest hops found are given, with each sort of end in turn. Rates are from harmonic transition-state theory with quantum modes and no thermal expansion, times Skodje and Truhlar's tunnelling factor for a parabolic barrier. A prefactor is one saddle's rate divided by exp(−barrier/kT), so it includes the zero-point energy, which the barrier leaves out. Every method's rate has r²SCAN's prefactor, in which any other mode within 15 cm⁻¹ of zero counts as 15. The modes are the whole cell's, at the lower cutoff. Structures and charges are r²SCAN's. In, Ga and Zn count as bonded to O within 2.65, 2.35 and 2.5 Å, and to H within 2.45, 2.2 and 2.25. A bond to O is broken or made if it passes that by 0.15 Å on both sides. Coordinates are in Å from the O, the vacant site, the H or the middle of two H.", "film's_making": "The film is modelled by 8 cubic, periodic and stoichiometric cells of 162 atoms, with no surface and no hydrogen of their own. A learned potential cooled each from a melt, at 30 K/ps from 1,900 to 700 K, at no pressure. Most compositions were cooled more slowly, but those like this one then tend to crystallise. r²SCAN relaxed the cells to zero pressure, though a cube keeps a shear stress of about 1 GPa, and aged them: it put a vacancy (neutral, and +2) or a proton at each O, or a hydride beside each metal atom, relaxed, undid that and relaxed again, and kept any form that was over 0.04 eV lower with no O–O or metal–metal bond. A wider search can still find lower ones. A sputtered or ALD film isn't made so, and its structure may differ.", "known_errors": "At 34 sites r²SCAN's search was repeated with twice the effort and another seed. Of their 50 lowest barriers, 37 stayed within 0.05 eV. The rest moved by a median of 24%, and three several-fold, mostly as the defect began in another form. At the full cutoff and with opposite finite differences, 12 hops' r²SCAN prefactors moved by 0.08 of a decade (root mean square; 20%), but the harmonic approximation itself wasn't tested. Converged again in cells eight times as large, in r²SCAN at the lower cutoff, 61 barriers moved by 0.10 eV (root mean square; 12% of their mean), and most where the defect rearranges the film widely. Nine more had saddles whose filled level lay over r²SCAN's conduction edge or within 0.3 eV of it, and at least four of those ionised. Even with their electrons kept at the defect, the nine fell by 25% on average (17% in HSE06 at those structures), and two by over 75%. At the same structures, 31 r²SCAN barriers differed in VASP by 0.05 eV (root mean square; 6%). Against the RPA at the same structures, 36 barriers of defects with H were on average 12% lower in r²SCAN, and 7 to 8% in HSE06 and DD-PBE0, while HISS's scattered by 12%. For 24 of bare vacancies, the root mean square difference was 5% in HSE06 and DD-PBE0, 10% in r²SCAN and 14% in HISS.", "lab_check": "We found no measured barrier or rate that is known to be this defect's, so these values are unchecked. Models of films' anneals and transistors' drift that were built on like calculations have missed their tests against measurements.", "cell": {"atoms": "In18 Ga18 Zn36 O90", "side_Å": 12.8, "film's_density_g/cm³": 5.67}, "site": "cell 6, site 122 (In2Zn2), an O that was chosen at random, apart from its cell's others", "charges": [{"charge": "+1", "start": {"vacant_O_site_in_the_perfect_film": {"its_metals_(and_how_many_O_each_has)": "Zn at 1.96 Å (4 O), Zn at 2.04 Å (4 O), In at 2.15 Å (6 O), In at 2.15 Å (5 O)", "Bader_charge_e": -1.28, "electron's_potential_energy_over_the_mean_at_O_eV": -0.13}, "hydrogen_is": "H on metal", "hydrogen": [{"nearest_O_Å": 2.547, "its_metals": "Zn at 1.68 Å (3 O), In at 1.91 Å (5 O)", "Bader_charge_e": -0.45}]}, "search": "49 relaxations at neighbouring places, 48 NEBs and 51 saddles", "hops": [{"hop": "from H on metal to a hydroxyl", "saddles_on_the_way": 2, "H_moves_Å": [2.03], "film's_change": {"furthest_move": "O by 0.58 Å", "move_over_0.5_Å": "1 O", "bonds_broken": "1 In–O and 2 Zn–O", "bonds_made": "1 In–O and 1 Zn–O"}, "saddle": {"its_unstable_mode_moves_most": "H", "hydrogen": [{"nearest_O_Å": 1.485, "its_metals": "In at 1.94 Å (4 O)", "Bader_charge_e": -0.03}], "atoms_within_3.5_Å_of_the_moving_H_xyz": "H 0.00 0.00 0.00; O 1.30 -0.72 -0.05; In -0.23 1.24 1.48; Zn -2.35 0.58 -0.39; Zn 0.48 -2.47 0.06; In 2.42 -0.71 1.95; O -0.79 -0.35 3.07; O 1.65 1.17 2.48; O 0.69 3.06 0.60; Zn 3.10 -0.60 -0.91; O -1.02 -2.94 1.31", "imaginary_wavenumber_cm⁻¹": 1266}, "end": {"hydrogen_is": "a hydroxyl", "hydrogen": [{"nearest_O_Å": 0.973, "next_O_Å": 3.27, "between_those_O_Å": 4.14, "nearest_O's_metals": "Zn at 1.99 Å (4 O), Zn at 2.00 Å (4 O), In at 2.57 Å (5 O)", "Bader_charge_e": 0.57}], "trapped_electrons": {"of_the_highest_filled_level": "In with 4 O has 17% (and gains 0.71 e), Zn with 3 O has 15% (and gains 0.38 e)", "closest_of_those_metals": "In–Zn at 2.76 Å, against 3.38 in the perfect film"}}, "end_over_the_start_eV": {"r²SCAN": 0.13, "HSE06": 0.04, "DD-PBE0": 0.06, "HISS": 0.17, "HSE06, relaxed": 0.03}, "barrier_eV": {"r²SCAN": 1.1, "HSE06": 1.12, "DD-PBE0": 1.17, "HISS": 1.34, "HSE06, relaxed": 1.12}, "barrier's_range_across_methods": {"eV": 0.24, "percent_of_their_mean": 20}, "zero-point_change_eV": -0.07, "rates": {"100 °C": {"prefactor_THz": 1200.0, "log10_of_the_rate_per_second": {"r²SCAN": 0.2, "HSE06": -0.1, "DD-PBE0": -0.7, "HISS": -3.0, "HSE06, relaxed": 0.0}, "range_in_decades": 3.2, "H's_rate_over_D's": 4.0}, "250 °C": {"prefactor_THz": 420.0, "log10_of_the_rate_per_second": {"r²SCAN": 4.0, "HSE06": 3.8, "DD-PBE0": 3.4, "HISS": 1.7, "HSE06, relaxed": 3.8}, "range_in_decades": 2.3, "H's_rate_over_D's": 2.2}, "400 °C": {"prefactor_THz": 280.0, "log10_of_the_rate_per_second": {"r²SCAN": 6.2, "HSE06": 6.0, "DD-PBE0": 5.7, "HISS": 4.4, "HSE06, relaxed": 6.1}, "range_in_decades": 1.8, "H's_rate_over_D's": 1.8}}}, {"hop": "from H on metal to a hydroxyl", "saddles_on_the_way": 4, "H_moves_Å": [3.14], "film's_change": {"furthest_move": "Zn by 1.15 Å", "move_over_0.5_Å": "2 Zn, 3 O and 2 In", "bonds_broken": "2 In–O and 2 Zn–O", "bonds_made": "3 In–O and 3 Zn–O"}, "saddle": {"its_unstable_mode_moves_most": "H", "hydrogen": [{"nearest_O_Å": 1.554, "its_metals": "Zn at 1.73 Å (3 O), In at 1.95 Å (5 O)", "Bader_charge_e": -0.08}], "atoms_within_3.5_Å_of_the_moving_H_xyz": "H 0.00 0.00 0.00; O -1.12 0.71 -0.82; Zn -1.24 -1.15 -0.33; In 1.42 -0.56 1.21; O 2.29 1.35 0.51; Zn -0.50 1.11 -2.66; O -0.26 0.03 2.97; O 1.38 0.68 -2.72; Zn 2.25 1.71 -1.39; Zn -1.42 1.53 2.40; O -2.16 -2.04 1.22; Zn -2.99 1.27 -0.44; O -1.89 -2.30 -1.67", "imaginary_wavenumber_cm⁻¹": 1034}, "end": {"hydrogen_is": "a hydroxyl", "hydrogen": [{"nearest_O_Å": 0.967, "next_O_Å": 2.66, "between_those_O_Å": 2.94, "nearest_O's_metals": "Zn at 2.01 Å (3 O), Zn at 2.11 Å (5 O), Zn at 2.12 Å (4 O)", "Bader_charge_e": 0.56}], "trapped_electrons": {"of_the_highest_filled_level": "Zn with 3 O has 17% (and gains 0.42 e), In with 5 O has 14% (and gains 0.57 e)", "closest_of_those_metals": "Zn–In at 2.72 Å, against 3.38 in the perfect film"}}, "end_over_the_start_eV": {"r²SCAN": -0.73, "HSE06": -0.77, "DD-PBE0": -0.76, "HISS": -0.63, "HSE06, relaxed": -0.77}, "barrier_eV": {"r²SCAN": 1.35, "HSE06": 1.49, "DD-PBE0": 1.55, "HISS": 1.77, "HSE06, relaxed": 1.49}, "barrier's_range_across_methods": {"eV": 0.42, "percent_of_their_mean": 28}, "zero-point_change_eV": -0.09, "rates": {"100 °C": {"prefactor_THz": 520.0, "log10_of_the_rate_per_second": {"r²SCAN": -3.5, "HSE06": -5.4, "DD-PBE0": -6.2, "HISS": -9.2, "HSE06, relaxed": -5.4}, "range_in_decades": 5.7, "H's_rate_over_D's": 2.7}, "250 °C": {"prefactor_THz": 220.0, "log10_of_the_rate_per_second": {"r²SCAN": 1.3, "HSE06": 0.0, "DD-PBE0": -0.5, "HISS": -2.7, "HSE06, relaxed": 0.0}, "range_in_decades": 4.1, "H's_rate_over_D's": 1.9}, "400 °C": {"prefactor_THz": 160.0, "log10_of_the_rate_per_second": {"r²SCAN": 4.1, "HSE06": 3.1, "DD-PBE0": 2.6, "HISS": 0.9, "HSE06, relaxed": 3.0}, "range_in_decades": 3.2, "H's_rate_over_D's": 1.7}}}, {"hop": "H moves among the metals", "saddles_on_the_way": 3, "H_moves_Å": [3.23], "film's_change": {"furthest_move": "O by 0.90 Å", "move_over_0.5_Å": "2 O, 3 Zn and 1 In", "bonds_broken": "2 In–O and 2 Zn–O", "bonds_made": "3 In–O and 2 Zn–O"}, "saddle": {"its_unstable_mode_moves_most": "H", "hydrogen": [{"nearest_O_Å": 2.204, "its_metals": "Zn at 1.62 Å (3 O), Zn at 1.71 Å (3 O)", "Bader_charge_e": -0.38}], "atoms_within_3.5_Å_of_the_moving_H_xyz": "H 0.00 0.00 0.00; Zn 0.43 1.55 0.07; Zn -0.02 -0.75 -1.54; O -0.64 -2.11 0.02; O 1.47 -0.08 1.74; O 0.31 1.07 -2.11; Ga -2.03 -0.99 0.81; O -1.43 -0.21 2.33; Zn -1.63 1.48 -1.81; O -1.18 2.67 -0.23; O -2.90 0.14 -0.38; In 3.09 -0.59 0.31; O 1.68 2.66 1.04; In 0.29 -1.00 3.20; In 0.90 -3.18 1.12", "imaginary_wavenumber_cm⁻¹": 339}, "end": {"hydrogen_is": "H on metal", "hydrogen": [{"nearest_O_Å": 2.314, "its_metals": "Zn at 1.71 Å (4 O), Ga at 1.74 Å (4 O), Zn at 2.02 Å (3 O)", "Bader_charge_e": -0.46}]}, "end_over_the_start_eV": {"r²SCAN": 2.23, "HSE06": 2.36, "DD-PBE0": 2.4, "HISS": 2.59, "HSE06, relaxed": 2.37}, "barrier's_range_across_methods": {"eV": 0.3, "percent_of_their_mean": 11}, "zero-point_change_eV": -0.02, "rates": {"100 °C": {"prefactor_THz": 47.0, "log10_of_the_rate_per_second": {"r²SCAN": -20.2, "HSE06": -21.7, "DD-PBE0": -22.2, "HISS": -24.2, "HSE06, relaxed": -21.6}, "range_in_decades": 4.0, "H's_rate_over_D's": 1.2}, "250 °C": {"prefactor_THz": 50.0, "log10_of_the_rate_per_second": {"r²SCAN": -10.4, "HSE06": -11.5, "DD-PBE0": -11.9, "HISS": -13.3, "HSE06, relaxed": -11.5}, "range_in_decades": 2.9, "H's_rate_over_D's": 1.2}, "400 °C": {"prefactor_THz": 52.0, "log10_of_the_rate_per_second": {"r²SCAN": -5.0, "HSE06": -5.9, "DD-PBE0": -6.2, "HISS": -7.3, "HSE06, relaxed": -5.9}, "range_in_decades": 2.2, "H's_rate_over_D's": 1.2}}}], "notes": ["The search ended while the defect was still finding lower forms, so few of this one's hops were tried."]}], "note_on_the_runs": "A run of rough relaxations has up to four, with the time of all and the steps of the longest.", "run_times": ["rough r²SCAN relaxations of a search, in our DFT code, 9 runs (162 atoms): 277 to 561 s each on 8 vCPUs (AMD EPYC).", "rough r²SCAN bands, with their saddles and descents, in our DFT code, 48 runs (162 atoms): 82 to 2,739 s each on 8 vCPUs (AMD EPYC, AMD EPYC 9755, Intel Xeon).", "rough r²SCAN relaxations of a search, in our DFT code, 9 runs (162 atoms): 542 to 1,414 s each on 4 vCPUs (AMD EPYC, AMD EPYC 9755, Intel Xeon).", "r²SCAN saddle search and single point, in our DFT code, 3 runs (162 atoms): 308 to 356 s each on 8 vCPUs (AMD EPYC, AMD EPYC 9755).", "single points in HSE06, DD-PBE0, HISS, with the search for lower states, in our DFT code, 2 runs (162 atoms): 38 s each on one H100.", "HSE06 saddle search and single point, in our DFT code (162 atoms): 30 s on one H100.", "r²SCAN relaxation and single point, in our DFT code, 3 runs (162 atoms): 262 to 332 s each on 8 vCPUs (AMD EPYC, AMD EPYC 9755).", "HSE06 relaxation and single point, in our DFT code (162 atoms): 23 s on one H100.", "the whole cell's rough r²SCAN force constants, by finite differences, in our DFT code, 2 runs (162 atoms): 166 to 167 s each on one H100.", "single points in HSE06, DD-PBE0, HISS, with the search for lower states, in our DFT code, 4 runs (162 atoms): 42 to 58 s each on one H200.", "HSE06 saddle search and single point, in our DFT code, 2 runs (162 atoms): 27 to 34 s each on one H200.", "HSE06 relaxation and single point, in our DFT code, 2 runs (162 atoms): 28 to 32 s each on one H200.", "the whole cell's rough r²SCAN force constants, by finite differences, in our DFT code, 2 runs (162 atoms): 165 to 201 s each on one H200."]}